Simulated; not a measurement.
{"formula": "Cs2ZnGe2O6", "space_group": "C222_1", "property": "effective masses", "method": {"name": "r²SCAN without spin–orbit coupling or phonons, as the bare bands' conductivity masses, averaged over each edge's carriers at 300 K", "program": "The DFT code and BoltzTraP2 26.3.1", "known_error": "We have no test on bands as narrow as its holes', whose masses depend strongly on the functional, and whose real carriers often hop as small polarons, while in our tests the electrons' masses of 12 semiconductors were 8% off HSE06's."}, "notes": ["A carrier's mass is the harmonic mean over directions.", "The distance to the next band is the least at one k-point, among the states within 0.1 eV of the edge.", "The remaining notes are on the crystal's structure and ground state.", "The gap in r²SCAN is typically 20 to 30% too narrow, by our tests."], "structure": {"cell": {"a": 6.939, "b": 9.976, "c": 11.096}, "sites": [["Cs", "8c", 0.1163, 0.1722, 0.0787], ["Zn", "4b", 0, 0.8144, 0.25], ["Ge", "8c", 0.1518, 0.4781, 0.8591], ["O", "4a", 0.5261, 0, 0], ["O", "4b", 0, 0.4448, 0.25], ["O", "8c", 0.137, 0.071, 0.6353], ["O", "8c", 0.1804, 0.3082, 0.8327]], "relaxed_in": "r²SCAN", "starting_structure": "a guess, made by putting other elements into another crystal's structure, and relaxing or resizing it with learned potentials"}, "values": {"electron_mass_mₑ": 0.4, "electron_masses_by_direction_mₑ": {"along c": 0.38, "along b": 0.4, "along a": 0.41}, "electron_density_of_states_mass_mₑ": 0.39, "effective_density_of_conduction_states_at_300_K_per_cm3": 6.1e+18, "conduction_bottom_at": "Γ", "distance_to_the_next_conduction_band_eV": 1.27, "hole_mass_mₑ": 9.3, "hole_masses_by_direction_mₑ": {"along c": 5.6, "along a": 10, "along b": 22}, "hole_density_of_states_mass_mₑ": 10, "effective_density_of_valence_states_at_300_K_per_cm3": 7.9e+20, "valence_top_at": "Γ", "distance_to_the_next_valence_band_eV": 0.0}, "ground_state": {"method": "r²SCAN", "program": "dft", "energy_above_hull_meV_per_atom": 0, "magnetic_order": "none"}, "run_times": {"this_property": ["r²SCAN single point with band energies, 6 runs (22 atoms, 24 k-points): from 8 s (bands at 29 k-points) to 94 s (bands at 320 k-points) on 16 vCPUs (Intel Xeon), summing to 4.2 min.", "BoltzTraP2, band interpolation and Boltzmann transport (22 atoms, 9 bands, 323 irreducible k-points): 8 s on 4 vCPUs (AMD EPYC).", "Together these used 67 vCPU-minutes."]}}